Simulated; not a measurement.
{"property": "nucleation of a metal on a surface: a small cluster, flat against heaped", "metal": "Sn", "atoms": 3, "substrate": "Ru(0001), with a quarter layer of O in hcp hollows (2×2)", "series": ["Sn clusters on Ru(0001), with a quarter layer of O in hcp hollows (2×2), by the number of atoms", "Clusters of 3 atoms on Ru(0001), with a quarter layer of O in hcp hollows (2×2), by the metal", "Clusters of 3 Sn atoms, by the substrate"], "slab": "The slab was cut from the bulk crystal, with 4 atomic layers. The lowest 2 are held at the bulk's places. Its cell has 68 atoms.", "method": "Plane-wave PAW DFT, with a dipole correction, a 3×3 k-mesh and 0.15 eV of Gaussian smearing, from which the energies are extrapolated to none. r²SCAN+rVV10 (cutoff 570 eV) chose the structures. RPBE (510 eV) and PBEsol (510 eV) relaxed those again wherever they give a value, with no wider search. All are on r²SCAN+rVV10's lattice. In the DFT code each final energy had a search for lower electronic states with collinear spins, which doesn't try every magnetic order. There is no spin–orbit, zero-point or thermal term, and no vibrations were calculated. The free atom is in each method's lowest state, which needn't be the real atom's.", "search": "The learned potentials PET-MAD-S v1.6.0 and PET-OMat-S v1.0.0 (with D3) and a third one relaxed 370 random, grown and altered starts, and any that split or came within 4.3 Å of its periodic image was dropped. r²SCAN+rVV10 at 450 eV on a 2×2 k-mesh shifted off Γ began to relax 13 of their low structures, and went on with 5, of which 2 had the full settings. A potential also chose some of the relaxations' steps, but every structure here ends on DFT's own forces (at most 0.06 eV/Å, or 0.08 in the other relaxed methods).", "definitions": "A cluster is heaped if an atom sits on top of others, or stands over 1.2 Å above one and clearly further from the slab, so an upright one counts. Any other is called flat, and can be tilted, puckered or even three-dimensional. Either may be a saddle. One under which a bond of the slab has parted counts apart, as reacted. Reactions, alloying and defects weren't searched for. But for their difference, the energies are of the lower of flat and heaped, and a positive binding is a gain.", "known_errors": "This method missed our own marks against measurements. In r²SCAN+rVV10, dimers' binding on metals had a median error of 47% (0.09 eV; always guessing the measured median gives 34%), too strong in 6 of 14, with the right sign in 10 of 11 changes over 0.1 eV. Lone atoms' binding, nearly all on metals, had a median error of 26% (0.53 eV; always guessing the measured median gives 15%), too strong in 21 of 26, with the right sign in 48 of 62 changes over 0.1 eV. Whether the flat cluster of six is the lower gave the observed wetting in 50 of 59 pairs, and wrongly said 'wets' in 9 and 'does not wet' in 0, while guessing that metals alone are wetted gets 50. No nitride, silica or passivated face was among these. A search of twice the effort from another seed, on 25 random pairs of this sort, ended over 0.1 eV lower for 8 of 129 structures and as much higher for 1 (by at most 1.2 eV, or 11% of that one's binding against free atoms). It found 6 forms that the first hadn't, and missed 3. With a denser mesh (and a metal one layer thicker) or a wider sheet, the binding per atom of 12 clusters of four against free atoms moved by at most 0.09 eV (2%). Heaped less flat moved by at most 0.11 eV (10% of its mean size), but for one case whose new search missed the lowest heap, by 2.0 eV.", "doubts": ["Some of these results are doubtful; see the notes after them."], "energies_eV": {"binding per atom, against lone adatoms": {"r²SCAN+rVV10": 0.11, "RPBE": 0.01, "PBEsol": 0.13}, "binding of the last atom, against a lone adatom": {"r²SCAN+rVV10": 0.4, "RPBE": 0.22, "PBEsol": 0.4}, "binding per atom, against free atoms": {"r²SCAN+rVV10": 4.37, "RPBE": 3.47, "PBEsol": 4.51}}, "agreement_on_the_sign": {"binding per atom, against lone adatoms": "too close to tell, as a value is within 0.04 eV of zero"}, "forms_not_found": {"heaped": "Of the heaped structures that r²SCAN+rVV10 followed, 1 fell apart and 3 became flat."}, "structures_in_r²SCAN+rVV10": {"surface_cell_ang": [[10.79, 0.0], [-5.39, 9.34]], "flat": {"shape": "planar", "raised_atoms": 0, "distances_between_neighbours_ang": [3.15, 3.15, 3.15], "each_atom's_nearest_in_the_slab_ang": ["Ru 2.69, Ru 2.79, Ru 2.79, O 3.06, O 3.07", "Ru 2.68, Ru 2.79, Ru 2.79, O 3.07, O 3.07", "Ru 2.69, Ru 2.79, Ru 2.79, O 3.07, O 3.07"], "heights_over_the_clean_slab's_highest_atom_but_H_ang": [1.16, 1.16, 1.16], "largest_move_of_a_slab_atom_but_H_ang": 0.19, "bader_charge_e": 1.22, "atoms'_Hirshfeld_moments_muB": [0.0, 0.0, 0.0], "moment_of_the_cell_muB": 0.0, "work_function_eV": 4.82, "binding_within_the_cluster_lifted_off_and_frozen_eV": 5.08, "binding_of_that_frozen_cluster_to_the_slab_eV": 8.03, "distance_to_its_periodic_image_ang": 7.6, "atoms_from_its_middle_ang": ["Sn 0.00 1.82 0.00", "Sn 1.57 -0.91 0.00", "Sn -1.57 -0.91 0.00"], "nearest_slab_atoms_ang": ["Ru 2.70 -1.56 -2.35", "Ru 0.00 3.12 -2.35", "Ru -2.71 -1.56 -2.35", "Ru 1.33 0.77 -2.22", "Ru 0.00 -1.53 -2.22", "Ru -1.33 0.77 -2.22", "O 2.85 1.65 -1.11", "O 0.00 -3.30 -1.11", "O -2.86 1.65 -1.11"]}}, "lone_adatom": {"binding_against_the_free_atom_eV": {"r²SCAN+rVV10": 4.26, "RPBE": 3.46, "PBEsol": 4.38}, "in_r²SCAN+rVV10": {"each_atom's_nearest_in_the_slab_ang": ["Ru 2.71, Ru 2.71, Ru 2.72"], "heights_over_the_clean_slab's_highest_atom_but_H_ang": [1.16], "largest_move_of_a_slab_atom_but_H_ang": 0.09, "bader_charge_e": 0.51, "atoms'_Hirshfeld_moments_muB": [0.0], "moment_of_the_cell_muB": 0.0, "work_function_eV": 5.03}}, "free_atom's_unpaired_electrons": {"r²SCAN+rVV10": 2.0, "RPBE": 2.0, "PBEsol": 2.0}, "clean_slab_in_r²SCAN+rVV10": {"work_function_eV": 5.3}, "other_runs": "Those of the lone adatom, the clean slab and the other references are in this pair's record of two atoms, and each smaller cluster's in its own.", "notes_on_the_results": {"doubts": ["The program questioned the state or energy of the free atom in PBEsol (fractionally_occupied_shell).", "The clean slab is magnetic in r²SCAN+rVV10, which may be an artefact, and the energies there include whatever of that magnetism the metal quenches."]}, "run_times": ["relaxations with a learned potential, and not DFT, 4 runs (71 atoms): 1 to 15 s each on one shared H100.", "search for a cluster's structures on the learned potential PET-MAD-S v1.6.0 (71 atoms): 319 s on 8 vCPUs (Intel Xeon).", "search for a cluster's structures on the learned potential PET-OMat-S v1.0.0 (71 atoms): 309 s on 8 vCPUs (AMD EPYC).", "r²SCAN+rVV10 points of a first look at a cluster, in the DFT code, 3 runs (71 atoms): 168 to 295 s each on 8 vCPUs (AMD EPYC, Intel Xeon).", "r²SCAN+rVV10 points of a first look at a cluster (first steps chosen on PET-MAD-S v1.6.0, corrected to them), in the DFT code, 3 runs (71 atoms): 120 to 359 s each on 8 vCPUs (AMD EPYC, Intel Xeon).", "r²SCAN+rVV10 points of a first look at a cluster (first steps chosen on PET-OMat-S v1.0.0, corrected to them), in the DFT code, 7 runs (71 atoms): 64 to 278 s each on 8 vCPUs (AMD EPYC, AMD EPYC 9755, Intel Xeon).", "r²SCAN+rVV10 points that relax a cluster (first steps chosen on PET-OMat-S v1.0.0, corrected to them), in the DFT code, 2 runs (71 atoms): 214 to 354 s each on 8 vCPUs (AMD EPYC, Intel Xeon).", "r²SCAN+rVV10 points that relax a cluster (first steps chosen on PET-MAD-S v1.6.0, corrected to them), in the DFT code (71 atoms): 269 s on 8 vCPUs (AMD EPYC).", "r²SCAN+rVV10 points that relax a cluster, with the search for lower states (first steps chosen on PET-MAD-S v1.6.0, corrected to them), in the DFT code (71 atoms): 4,714 s on 16 vCPUs (Intel Xeon).", "r²SCAN+rVV10 points that relax a cluster, with the search for lower states (first steps chosen on PET-OMat-S v1.0.0, corrected to them), in the DFT code (71 atoms): 1,545 s on 16 vCPUs (Intel Xeon).", "r²SCAN+rVV10 points that relax a cluster, with the search for lower states, in the DFT code (71 atoms): 6,658 s on 16 vCPUs (Intel Xeon).", "RPBE points that relax a cluster, with the search for lower states (first steps chosen on PET-OMat-S v1.0.0, corrected to them), in the DFT code (71 atoms): 289 s on 16 vCPUs (AMD EPYC).", "PBEsol points that relax a cluster, with the search for lower states (first steps chosen on PET-OMat-S v1.0.0, corrected to them), in the DFT code (71 atoms): 410 s on 16 vCPUs (AMD EPYC).", "r²SCAN+rVV10 single points of a cluster lifted off its slab, with the search for lower states, in the DFT code (3 atoms): 229 s on 8 vCPUs (Intel Xeon)."]}